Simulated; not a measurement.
{"reaction": "RhCl(PF3) + SiH2Cl2 → Rh(SiH2Cl)Cl2(PF3)", "what": "Oxidative addition in the gas: the metal inserts into the Si–Cl bond of SiH2Cl2.", "about": "One reaction of two uncharged molecules in the gas. The first is a precursor for atomic layer or chemical vapour deposition, a fragment of one or the product of its earlier exchanges, and the other a co-reactant, etchant, by-product or radical that it may meet. Such reactions run where doses overlap, and are only analogues of those on a surface. The reaction was listed by rule, so the same pair may react faster in another way, and its molecules may never have been made. Each is taken as a monomer, though some, such as BH3 and many of Al's, dimerise. Formulas show which atoms are joined, and no multiple bonds.", "method": {"program": "PySCF 2.15.1, in Gaussian basis sets with density fitting. Elements beyond Kr have scalar-relativistic core potentials, and lighter ones no relativity.", "search": "The learned potential OrbMol-v2 searched each molecule's shapes, conformers and spins. It sought the path from random guesses with the bonds half made, and by drawing the free molecules together, and followed each saddle down on both sides. Isomers of one complex are taken to interconvert freely.", "structures": "The lowest few forms of each molecule and the lowest path's saddles were relaxed in ωB97X-D3(BJ), in def2-TZVP with def2-SVP on C and H. So were that path's intermediates, and the reactants' complex and the deepest one where the potential binds them by over 34 kJ/mol, in one whole spin. That functional also gave the harmonic vibrations (by finite differences), the dipoles, the Mayer bond orders and the Hirshfeld charges, whose free atoms are spherical, spin-restricted Hartree–Fock ones.", "energies": "Single points on those structures in def2-TZVPD, with no counterpoise correction. ωB97M-V is the main method, and each molecule has the spin that is lowest in it. Open shells are unrestricted, and so is a singlet saddle, pair's complex or molecule with a partly filled d shell, where ωB97X-D3(BJ) finds that lower. Those states were tested for stability only in that functional, from which the others start. The d⁰ molecules of Cr, Ru and Os were tested too, unless a doubt says otherwise, but are taken as open shells only where all four functionals prefer that by 8 kJ/mol or more, since exact exchange favours it. Other singlet molecules are restricted and untested. r²SCAN has no exact exchange, and usually puts barriers too low. Spin–orbit coupling is left out, but for the levels of free O, OH and halogen atoms, which are from separate first-order PBE0 runs in our DFT code.", "CCSD(T)": "On restricted Hartree–Fock orbitals with a frozen core, in def2-TZVPP, plus MP2's change on going to def2-QZVPP. It isn't extrapolated to a complete basis. Transition metals' outer s and p shells, and the d shells of Ga to Br and In to I, are correlated in these valence bases with no counterpoise correction, which overbinds their saddles and complexes (by up to 26 kJ/mol, or 39%, in a few tests in MP2).", "thermal_terms": "Ideal gases at 1 bar, of rigid rotors with unscaled harmonic vibrations, each in one conformer. The entropy of modes under about 100 cm⁻¹ is damped by Grimme's formula. All the methods share these terms.", "rates": "Transition-state theory from the free reactants over each saddle, with Eckart's tunnelling. That is in series with their meeting, as hard spheres 5 Å across, and with the products' parting, by detailed balance with such a meeting (or for a single product, with its falling apart at kT/h). They're forward rates, in the limit of high pressure, with any complex in a steady state. An error of 10 kJ/mol changes one eightfold at 300 °C. The shared entropies' error can be tenfold too, and isn't in the spread."}, "known_errors": ["Against measurements on small molecules, ωB97M-V missed three of our five marks. Its reaction enthalpies are off by 7 kJ/mol on average (8%) in 27 cases with no transition metal, which passed, and by 20 (24%) in 14 with one, which missed. Its 16 rates of abstraction are off threefold on average, which passed. Its 12 other rates are off twentyfold, and their changes between like cases by 106%, which missed. The worst are its only two of transition metals: Ti(NMe2)4 with NH3 is ten million times too slow, for no known reason, and Fe(CO)4 with H2, which changes spin, 20,000 times too fast. Its 20 activation energies are off by 7 kJ/mol (42%), which missed. In that order CCSD(T), which lacks that Ti case, is off by 6%, 16%, elevenfold, eightfold and 21%. Four more cases have no calculated rate. Nearly all the rates are of silanes and germanes, and none is of Mo, W, Ru, Rh or Ir, nor of an exchange between centres, a silylation, an addition to an oxo or a transfer of O.", "In 47 random cases with a rate, most of them small, a separate search from other random starts gave one over ten times higher in 1 (2%), by 300,000 times, and over ten times lower in 2.", "DFT refines only the potential's lowest saddle for a stage, unless that fails. "], "molecules": {"RhCl(PF3)": {"spin": "triplet", "other_spins_over_it_kJ_mol": {"singlet, as one determinant that mixes spins (⟨S²⟩ is 0.83 in ωB97M-V), so the pure spin's gap can be twice this": {"ωB97M-V": 23.7, "PW6B95-D3(BJ)": 21.1, "PBE0-D3(BJ)": 24.2, "r²SCAN-D4": 28.0}}, "charges_e": ["Rh +0.35"], "dipole_D": 4.16, "symmetry_number": 3}, "SiH2Cl2": {"spin": "singlet", "reacting_bonds": ["Si–Cl 2.04 Å, order 1.18"], "charges_e": ["Si +0.35"], "dipole_D": 1.23, "symmetry_number": 2}, "Rh(SiH2Cl)Cl2(PF3)": {"spin": "singlet", "reacting_bonds": ["Rh–Si 2.25 Å, order 1.01", "Rh–Cl 2.28 Å, order 0.96"], "charges_e": ["Rh +0.26"], "dipole_D": 2.38, "symmetry_number": 1}}, "the_parted_bond_in_the_product": "Si–Cl 3.31 Å, order 0.00", "reaction_enthalpy_at_298_K_kJ_mol": {"ωB97M-V": -89.5, "PW6B95-D3(BJ)": -101.0, "PBE0-D3(BJ)": -104.7, "r²SCAN-D4": -139.7, "CCSD(T)": -118.5, "range": "50.2 kJ/mol, 45% of their mean size", "signs": "agree"}, "of_which_zero_point_kJ_mol": 4.5, "reaction_entropy_at_298_K_J_mol_K": -179.9, "ωB97M-V_reaction_free_energy_at_1_bar_kJ_mol": {"100 °C": -21.5, "200 °C": -2.3, "300 °C": 16.9, "400 °C": 36.0}, "paths": [{"whole_spin": "singlet", "tries": 64, "path": "The lowest found. A lower one may exist.", "stages": [{"no_barrier": "On the potential the free reactants can fall together into an intermediate with both the old and the new bonds with no barrier. ωB97X-D3(BJ) single points at 26 places on that approach, from +23 to -118 kJ/mol over those molecules in their lowest spins, show none over 4 kJ/mol, though one between two of them wouldn't show, and that functional and basis tend to bind more than ωB97M-V does."}, {"saddle_between": "an intermediate with both the old and the new bonds and the product, by descents in DFT", "imaginary_mode_cm-1": "137i", "enthalpy_over_the_free_reactants_at_298_K_kJ_mol": {"ωB97M-V": -75.1, "PW6B95-D3(BJ)": -90.5, "PBE0-D3(BJ)": -88.3, "r²SCAN-D4": -117.5, "CCSD(T)": -102.5, "range": "42.4 kJ/mol, 45% of their mean size", "signs": "agree"}, "of_which_zero_point_kJ_mol": 3.5, "entropy_at_298_K_J_mol_K": -191.6, "parting": ["Si–Cl 2.47 Å, order 0.46"], "forming": ["Rh–Si 2.27 Å, order 0.88", "Rh–Cl 2.33 Å, order 0.72"], "other_bonds_between_the_two": ["Rh–Cl 2.64 Å, order 0.30"], "charge_on_the_first_reactants_atoms_e": 0.04, "structure_Å": "Rh 0.00 0.00 0.00; Cl 0.63 -0.75 -2.05; F -3.11 0.49 0.03; P -1.93 -0.01 -0.84; F -2.52 -1.35 -1.34; F -2.16 0.87 -2.08; Cl -0.64 0.65 2.14; Si 0.37 2.18 0.48; H 0.06 2.90 -0.78; H 0.34 3.17 1.57; Cl 2.26 1.29 0.46"}]}, {"whole_spin": "triplet", "tries": 216, "path": "The lowest that one search found. A lower one may exist.", "another_search": "Those tries were in two searches, and the other's path is 0.1 powers of ten slower at 300 °C in ωB97M-V.", "stages": [{"saddle_between": "the reactants' complex and the product, by descents in DFT", "imaginary_mode_cm-1": "95i", "enthalpy_over_the_free_reactants_at_298_K_kJ_mol": {"ωB97M-V": 30.0, "PW6B95-D3(BJ)": 16.6, "PBE0-D3(BJ)": 16.7, "r²SCAN-D4": -3.3, "range": "33.3 kJ/mol, 200% of their mean size", "signs": "differ"}, "of_which_zero_point_kJ_mol": 1.8, "entropy_at_298_K_J_mol_K": -167.7, "parting": ["Si–Cl 2.30 Å, order 0.66"], "forming": ["Rh–Si 2.51 Å, order 0.52", "Rh–Cl 2.36 Å, order 0.63"], "charge_on_the_first_reactants_atoms_e": 0.11, "spin_on_them": 1.89, "structure_Å": "Rh 0.00 0.00 0.00; Cl -0.17 -2.27 0.19; F 0.72 2.50 -1.99; P 1.02 1.01 -1.71; F 2.58 1.08 -1.68; F 0.84 0.43 -3.13; Cl -2.54 1.14 -2.70; Si -2.00 -0.41 -1.46; H -1.11 -1.19 -2.35; H -3.14 -1.25 -1.06; Cl -2.16 0.86 0.45"}], "lowest_complexes_found": [{"what": "the reactants' complex", "enthalpy_over_the_free_reactants_at_298_K_kJ_mol": {"ωB97M-V": -55.6, "PW6B95-D3(BJ)": -64.0, "PBE0-D3(BJ)": -72.1, "r²SCAN-D4": -93.8, "range": "38.2 kJ/mol, 54% of their mean size", "signs": "agree"}, "entropy_at_298_K_J_mol_K": -164.3, "parting": ["Si–Cl 2.02 Å, order 1.24"], "forming": ["Rh–Si 2.30 Å, order 0.71", "Rh–Cl 3.80 Å, order 0.02"], "other_bonds_between_the_two": ["Rh–H 1.88 Å, order 0.29", "Rh–H 1.88 Å, order 0.29"], "charge_on_the_first_reactants_atoms_e": -0.08, "spin_on_them": 1.74}, {"what": "an intermediate with both the old and the new bonds, off the path that was found", "enthalpy_over_the_free_reactants_at_298_K_kJ_mol": {"ωB97M-V": -51.0, "PW6B95-D3(BJ)": -56.1, "PBE0-D3(BJ)": -59.2, "r²SCAN-D4": -73.2, "range": "22.2 kJ/mol, 37% of their mean size", "signs": "agree"}, "entropy_at_298_K_J_mol_K": -154.9, "parting": ["Si–Cl 2.07 Å, order 1.03"], "forming": ["Rh–Si 2.51 Å, order 0.40", "Rh–Cl 2.68 Å, order 0.30"], "other_bonds_between_the_two": ["Rh–H 1.81 Å, order 0.30"], "charge_on_the_first_reactants_atoms_e": -0.09, "spin_on_them": 1.8}]}], "rates": {"whole_spin": "singlet", "°C": [100, 200, 300, 400], "log10_rate_constant_cm3_per_molecule_and_s": {"ωB97M-V": [-9.6, -9.5, -9.7, -10.3], "PW6B95-D3(BJ)": [-9.6, -9.5, -9.5, -9.6], "PBE0-D3(BJ)": [-9.6, -9.5, -9.5, -9.7], "r²SCAN-D4": [-9.6, -9.5, -9.5, -9.5], "CCSD(T)": [-9.6, -9.5, -9.5, -9.5], "range": [0.0, 0.0, 0.2, 0.8]}, "ωB97M-V_log10_chance_per_collision": [0.0, 0.0, -0.2, -0.9], "ωB97M-V_limited_at_300_°C_by": "the reactants' meeting, so this is only a ceiling, and the need to line up can make the real rate far lower", "ωB97M-V_tunnelling_factor_at_the_highest_saddle": [1.0, 1.0, 1.0, 1.0]}, "doubts": ["A single product has to lose its energy in collisions, so at a reactor's low pressure the rate can be far lower, or the product may fall apart in another way.", "Some of these results are doubtful; see the notes after them."], "notes_on_the_results": {"doubts": ["The rate is the singlet path's, which the reactants in their lowest spins can reach only by a change of spin. That crossing wasn't calculated, and can make it far slower.", "The triplet path, which the reactants enter with no crossing, gives a log10 rate constant of -17.8 at 300 °C in ωB97M-V, which is what would remain if they never crossed on the way in.", "Its highest saddle lies below the free reactants in electronic energy, where transition-state theory overstates the rate."]}, "run_times": ["search over shapes, conformers and spins, with the learned potential OrbMol-v2, 3 runs (5 to 11 atoms): 13 to 55 s each on 4 vCPUs (Intel Xeon).", "ωB97X-D3(BJ) relaxations and vibrations, and single points in four functionals, in PySCF, 2 runs (6 to 11 atoms): 1,642 to 2,259 s each on 16 vCPUs (AMD EPYC, Intel Xeon).", "ωB97X-D3(BJ) relaxations and vibrations, and single points in four functionals, in PySCF (5 atoms): 66 s on 4 vCPUs (AMD EPYC).", "search for a reaction's path, with the learned potential OrbMol-v2, 3 runs (11 atoms): 189 to 475 s each on 16 vCPUs (AMD EPYC).", "ωB97X-D3(BJ) single points along a path, in PySCF, 2 runs (11 atoms): 1,570 to 3,118 s each on 16 vCPUs (AMD EPYC).", "ωB97X-D3(BJ) saddle search and vibrations, and single points in four functionals, in PySCF, 3 runs (11 atoms): 3,480 to 6,444 s each on 16 vCPUs (AMD EPYC).", "CCSD(T) in a triple-zeta basis, and MP2 in that and a quadruple-zeta one, in PySCF, 2 runs (11 atoms): 3,433 to 3,873 s each on 32 vCPUs (AMD EPYC).", "ωB97X-D3(BJ) relaxation of a complex, its vibrations, and single points in four functionals, in PySCF, 4 runs (11 atoms): 1,300 to 1,996 s each on 16 vCPUs (AMD EPYC).", "CCSD(T) in a triple-zeta basis, and MP2 in that and a quadruple-zeta one, in PySCF (6 atoms): 2,657 s on 16 vCPUs (AMD EPYC).", "CCSD(T) in a triple-zeta basis, and MP2 in that and a quadruple-zeta one, in PySCF (5 atoms): 63 s on 4 vCPUs (AMD EPYC)."]}